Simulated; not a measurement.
{"series": "Adsorption of the radicals CH3, NH2, OH and F on hydroxylated monoclinic HfO₂(-111), with 2.3 terminal OH and 2.3 bridging OH per nm²", "what_changes": "the element", "about": "These values are gathered from the members' own records, and the series may have further members that aren't given here. A pair of members is compared in the methods that have both. The methods disagree on it if two put it in opposite orders, each by more than any stated margin, and it's otherwise too close to tell if one is within that margin. Signs are counted likewise. A percentage is null where the mean size is within the margin. Agreement between methods doesn't show that they're right.", "quantities": [{"quantity": "adsorption energy, in eV", "methods_and_checks": ["Plane-wave PAW DFT, with one adsorbate in a periodic slab's cell. A learned potential proposed the poses, r²SCAN+rVV10 relaxed the best, and the other functionals took its lowest structure, which they relaxed again on metals and left as it was elsewhere, so another form may be lower in them. Each value is for the lowest structure found in which the adsorbate stays whole, counted from the clean slab and the free adsorbate, and is negative for binding. A member that reacted in every start, or in effect in its lowest structure, is missing. Reactions weren't searched for and no barrier was calculated, so a member with no remark on a lower product may be only metastable too. Members can also differ in their cell, as each one's coverage shows, and unlike surfaces in their slab's thickness and in how fully they're ended."], "members": [{"member": "CH3", "note": "0.8 per nm²; C bonded to the surface's Hf at 2.78 Å; its class is unchecked against measurements", "r²SCAN+rVV10": -0.51, "rev-vdW-DF2": -0.46, "RPBE-D3": -0.45, "HSE06-D3": -0.51, "ωB97M-V": -0.51}, {"member": "NH2", "note": "0.8 per nm²; N bonded to the surface's Hf at 2.30 Å, hydrogen-bonded; its class is unchecked against measurements", "r²SCAN+rVV10": -1.31, "rev-vdW-DF2": -1.24, "RPBE-D3": -1.1, "HSE06-D3": -1.22, "ωB97M-V": -1.26}, {"member": "OH", "note": "0.8 per nm²; O bonded to the surface's Hf at 2.21 Å; its class is unchecked against measurements", "r²SCAN+rVV10": -1.78, "rev-vdW-DF2": -1.81, "RPBE-D3": -1.4, "HSE06-D3": -1.4, "ωB97M-V": -1.47}, {"member": "F", "note": "0.8 per nm²; F bonded to the surface's Hf at 2.03 Å, hydrogen-bonded; its class is unchecked against measurements", "r²SCAN+rVV10": -2.98, "rev-vdW-DF2": -3.04, "RPBE-D3": -2.59, "HSE06-D3": -2.55, "ωB97M-V": -2.54}], "agreement": {"margin": 0.05, "all methods": {"on_each_member's_sign": {"agree": 4, "disagree": 0}, "on_each_pair's_order": {"agree": 6, "disagree": 0}}, "rev-vdW-DF2 against r²SCAN+rVV10": {"on_each_member's_sign": {"agree": 4, "disagree": 0}, "on_each_pair's_order": {"agree": 6, "disagree": 0}, "mean_difference": 0.0075, "mean_absolute_difference_as_percent_of_the_mean_size": 3.2, "mean_absolute_difference_in_changes_between_members_as_percent_of_their_mean_size": 6.0}, "RPBE-D3 against r²SCAN+rVV10": {"on_each_member's_sign": {"agree": 4, "disagree": 0}, "on_each_pair's_order": {"agree": 6, "disagree": 0}, "mean_difference": 0.26, "mean_absolute_difference_as_percent_of_the_mean_size": 15.8, "mean_absolute_difference_in_changes_between_members_as_percent_of_their_mean_size": 14.7}, "HSE06-D3 against r²SCAN+rVV10": {"on_each_member's_sign": {"agree": 4, "disagree": 0}, "on_each_pair's_order": {"agree": 6, "disagree": 0}, "mean_difference": 0.225, "mean_absolute_difference_as_percent_of_the_mean_size": 13.7, "mean_absolute_difference_in_changes_between_members_as_percent_of_their_mean_size": 20.1}, "ωB97M-V against r²SCAN+rVV10": {"on_each_member's_sign": {"agree": 4, "disagree": 0}, "on_each_pair's_order": {"agree": 6, "disagree": 0}, "mean_difference": 0.2, "mean_absolute_difference_as_percent_of_the_mean_size": 12.2, "mean_absolute_difference_in_changes_between_members_as_percent_of_their_mean_size": 20.1}}}]}